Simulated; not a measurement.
{"material": "I4₁/amd LuVO₄(100) on Pnma Ca₂GeO₄(101)", "family": "junctions of semiconductors and insulators", "design": {"substrate": "Ca2GeO4", "film": "LuVO4", "fit": 1}, "method": "One abrupt interface between two stoichiometric slabs in vacuum, at 0 K, with the film strained to the substrate. Indices are on the axes of each space group's standard setting. Each crystal was relaxed beforehand in r²SCAN+rVV10 in VASP. The learned potential PET-MAD ranked its faces and endings, and with D3 chose the arrangement, and but for magnetic metals and some other magnets set the film's thinning and inner displacements and each slab's far face, which DFT holds as they are. r²SCAN+rVV10 in our DFT code (PAW, 480 eV, dipole correction) relaxed up to 6 Å on each side of the interface, and the same atoms of each slab alone, for up to three pairs of endings. The values are those of the pair with the highest work of separation less the cost of its two cuts, which is the potential's less what the bare slabs gain in DFT. Band edges are those of the unstrained bulk crystals in HSE06, plus any spin–orbit shift from r²SCAN in VASP, lined up by the atoms' potentials in each slab's middle, and followed to the interface along any field there.", "check_against_measurements": {"summary": "The valence offsets were compared with published measurements on 103 pairs, whatever face was measured, and the conduction offsets on 40, many of them derived from measured gaps. They were 0.91 and 0.93 eV off (root mean square). Half of the valence offsets were within 0.38 eV, but 19 missed by over 1 eV, and the worst by 3.9 eV. Sorted afterwards, those with a face that is said to be made neutral by a partly filled plane, or with a warning of a field, did no better than predicting no change, and those with a gap of over 6 eV were about 1.2 eV off. The work and the dipole are unchecked. About a fifth of the library was added after this comparison: most of its magnets, ordered alloys and semimetals, every crystal of over 24 atoms, and those with Pr, Nd or a noble gas.", "properties": {"valence offset": {"bar": "missed, with a mean error in a change of 0.92 eV, against a bar of 0.35 and 1.76 for predicting no change", "least_change_taken_as_resolved": "0.95 eV"}, "conduction offset": {"bar": "missed, with a mean error in a change of 0.70 eV, against a bar of 0.35 and 1.42 for predicting no change", "least_change_taken_as_resolved": "0.95 eV"}}}, "known_limit": "Where our DFT code holds a lanthanide's 4f shell in the core, it uses pslibrary's PAW files with an added f projector. That projector was set by agreement with VASP, so a repeat in VASP isn't wholly independent.", "warnings": ["The 4f electrons of Lu are held in the core, as for a trivalent atom, by pslibrary's PAW files with an added f projector that was set by agreement with VASP.", "Only those faces of Ca₂GeO₄ that have small cells were tried, so it may have one of lower energy.", "Nothing tests how far the two crystals would react in time, or whether this interface could be grown. Other faces, endings or oxygen contents can give very different values."], "caution": "Some of these results are doubtful; see the notes after them.", "substrate": {"formula": "Ca2GeO4", "space_group": "Pnma", "lattice_lengths_A": [11.354, 6.769, 5.237], "face": "(101)", "cells_in_the_ending": 1, "outer_planes_before_relaxing": "Ca₂, O₃ at 0.6 Å, Ca₂O at 1.3 Å, GeO₂ at 1.6 Å (the cut goes through a plane of Ca₄, and leaves it partly filled, with Ca₂)", "on_the_relaxed_bare_face": "each element's outermost atom lies at a depth of 0.0 Å for Ca, 0.3 Å for O and 1.1 Å for Ge", "hse06_gap_eV": 5.45, "r2scan_rvv10_gap_without_spin_orbit_coupling_eV": 4.23, "spin_orbit_coupling_included": true, "bare_ionisation_energy_eV": 5.49, "bare_electron_affinity_eV": 0.04}, "film": {"formula": "LuVO4", "space_group": "I4_1/amd", "lattice_lengths_A": [6.945, 6.945, 6.195], "face": "(100)", "cells_in_the_ending": 1, "outer_planes_before_relaxing": "O₂, Lu₂V₂O₄ at 1.3 Å, O₂ at 2.6 Å", "on_the_relaxed_bare_face": "each element's outermost atom lies at a depth of 0.0 Å for O, 1.2 Å for V and 1.3 Å for Lu", "note": "The lattice lengths are the unstrained crystal's, and the bare levels the strained film's.", "hse06_gap_eV": 4.42, "r2scan_rvv10_gap_without_spin_orbit_coupling_eV": 3.26, "spin_orbit_coupling_included": true, "bare_ionisation_energy_eV": 8.73, "bare_electron_affinity_eV": 4.31}, "fit": "2 cells of LuVO₄(100) on 1 of Ca₂GeO₄(101), with [010] along [010], in 84.6 Å² and 256 atoms; the film is strained by +0.9% and −2.5% in the plane and +0.5% along its normal", "values": {"valence_offset_eV": -0.44, "conduction_offset_eV": -1.47, "work_of_separation_J_per_m2": 1.25, "shortest_distance_across_A": 2.18, "interface_dipole_eV": 2.79, "alignment": "staggered (type II), with the lower conduction edge in LuVO₄ and the higher valence edge in Ca₂GeO₄"}, "standard_errors": {}, "definitions": {"valence_offset_eV": "The film's valence edge less the substrate's.", "conduction_offset_eV": "The film's conduction edge less the substrate's.", "work_of_separation_J_per_m2": "The energy to part the interface into two relaxed slabs, with the film still strained.", "shortest_distance_across_A": "The shortest distance between an atom of the substrate and one of the film.", "interface_dipole_eV": "How far joining raises the film's levels against the substrate's, from where a common vacuum level puts them."}, "search": ["the learned potential PET-MAD, with D3's dispersion, relaxed 32 placings, and has a work of separation of 1.28 J/m² for this one", "Ca₂GeO₄ ends, before relaxing and in one cell of its face, in Ca₂, O₃ at 0.6 Å, Ca₂O at 1.3 Å, GeO₂ at 1.6 Å (the cut goes through a plane of Ca₄, and leaves it partly filled, with Ca₂)", "LuVO₄ ends, before relaxing and in one cell of its face, in O₂, Lu₂V₂O₄ at 1.3 Å, O₂ at 2.6 Å"], "other_endings": [], "bonding": "shortest distance across 2.18 Å (Lu–O, the film's atom first); contacts within 1.17 times their covalent radii and 0.7 Å of both atoms' shortest: Lu–O 3.5 per nm² at 2.18–2.33 Å, O–Ca 9.5 per nm² at 2.34–2.55 Å, V–Ca 1.2 per nm² at 2.99 Å", "structure": {"cell_A": [[6.769, 0.0, 0.0], [0.0, 12.504, 0.0], [0.0, 0.0, 53.76]], "symbols": "Ca Ca O O O O Ca Ca O O Ge O O Ge Ge O O Ge O O Ca Ca O O O O Ca Ca Ca Ca O O O O Ca Ca O O Ge O O Ge Ge O O Ge O O Ca Ca O O O O Ca Ca Ca Ca O O O O Ca Ca O O Ge O O Ge Ge O O Ge O O Ca Ca O O O O Ca Ca Ca Ca O O O O Ca Ca O O Ge O O Ge Ge O O Ge O O Ca Ca O O O O Ca Ca O O Lu Lu V V O O O O O O O O Lu Lu V V O O O O O O O O Lu Lu V V O O O O O O O O Lu Lu V V O O O O O O O O Lu Lu V V O O O O O O O O Lu Lu V V O O O O O O O O Lu Lu V V O O O O O O O O Lu Lu V V O O O O O O O O Lu Lu V V O O O O O O O O Lu Lu V V O O O O O O O O Lu Lu V V O O O O O O O O Lu Lu V V O O O O O O", "substrate_atoms": 112, "positions_from_the_learned_potential_A": [[0.32, 3.78, 7.15], [6.44, 10.45, 7.15], [3.22, 12.42, 7.46], [0.24, 0.03, 7.43], [1.69, 5.33, 7.51], [5.29, 4.87, 7.91], [5.0, 0.87, 8.36], [5.07, 7.02, 8.54], [5.12, 9.33, 8.49], [1.43, 10.27, 8.35], [1.76, 12.03, 8.29], [3.73, 2.65, 9.1], [6.49, 2.7, 8.97], [1.7, 5.99, 9.1], [5.06, 3.75, 9.27], [3.09, 7.0, 9.53], [0.32, 7.03, 9.5], [5.06, 10.13, 10.04], [5.1, 11.91, 10.01], [1.72, 0.13, 9.98], [1.73, 2.52, 10.25], [1.67, 8.89, 10.21], [1.68, 4.82, 10.45], [5.08, 4.58, 10.82], [3.64, 9.83, 11.04], [6.46, 9.8, 11.08], [0.02, 5.94, 11.62], [0.04, 12.14, 11.57], [3.38, 12.17, 11.58], [3.36, 5.93, 11.63], [3.1, 1.98, 12.18], [0.29, 1.98, 12.16], [1.69, 7.42, 12.27], [5.08, 7.03, 12.74], [5.08, 3.03, 12.88], [5.08, 9.31, 12.96], [5.08, 11.73, 13.15], [1.69, 12.33, 13.18], [1.69, 1.61, 13.18], [3.68, 4.85, 13.72], [6.48, 4.85, 13.72], [1.69, 8.16, 13.84], [5.08, 5.88, 14.1], [3.09, 9.19, 14.22], [0.29, 9.19, 14.22], [5.08, 12.43, 14.76], [5.08, 1.71, 14.76], [1.69, 2.31, 14.79], [1.69, 4.73, 14.98], [1.69, 11.01, 15.06], [1.69, 7.01, 15.2], [5.08, 6.64, 15.67], [3.68, 12.05, 15.78], [6.48, 12.05, 15.78], [0.0, 8.12, 16.35], [0.0, 1.86, 16.35], [3.38, 1.86, 16.35], [3.38, 8.12, 16.35], [3.09, 4.18, 16.92], [0.29, 4.18, 16.92], [1.69, 9.59, 17.02], [5.08, 9.23, 17.5], [5.08, 5.22, 17.64], [5.08, 11.51, 17.71], [5.08, 1.42, 17.91], [1.69, 2.02, 17.94], [1.69, 3.8, 17.94], [3.68, 7.05, 18.48], [6.48, 7.05, 18.48], [1.69, 10.36, 18.59], [5.08, 8.07, 18.86], [3.09, 11.38, 18.97], [0.29, 11.38, 18.97], [5.08, 2.12, 19.51], [5.08, 3.91, 19.51], [1.69, 4.5, 19.54], [1.69, 6.92, 19.74], [1.69, 0.7, 19.81], [1.69, 9.2, 19.96], [5.06, 8.9, 20.39], [3.69, 1.72, 20.51], [6.48, 1.72, 20.51], [6.72, 10.36, 21.14], [0.01, 4.05, 21.1], [3.39, 4.03, 21.13], [3.33, 10.29, 21.19], [3.13, 6.34, 21.55], [0.33, 6.36, 21.52], [1.65, 11.72, 21.89], [4.94, 11.33, 22.53], [5.16, 7.38, 22.19], [5.12, 1.18, 22.42], [5.1, 3.52, 22.68], [1.68, 4.26, 22.68], [1.71, 6.04, 22.59], [3.72, 8.98, 23.51], [6.49, 9.22, 23.22], [1.65, 0.04, 23.46], [5.07, 10.09, 23.81], [3.04, 1.18, 23.57], [0.29, 1.1, 23.67], [5.2, 4.37, 24.2], [5.29, 6.07, 23.9], [1.78, 6.88, 24.07], [1.54, 9.11, 24.49], [1.64, 2.91, 24.5], [2.01, 11.39, 24.78], [5.14, 10.75, 25.44], [3.83, 4.23, 25.35], [6.49, 3.91, 25.31], [3.7, 6.8, 25.19], [3.9, 0.18, 25.36], [5.29, 4.27, 46.61], [1.9, 5.1, 46.61], [1.9, 0.77, 45.26], [5.29, 2.35, 45.27], [5.29, 11.68, 45.44], [1.91, 3.95, 45.43], [4.02, 0.34, 45.49], [3.17, 2.77, 45.49], [6.56, 0.35, 45.5], [0.63, 2.78, 45.48], [1.91, 4.98, 44.04], [5.29, 4.4, 44.04], [1.9, 1.23, 43.14], [5.29, 1.9, 43.14], [5.28, 3.96, 41.87], [1.9, 11.67, 41.86], [1.9, 2.31, 41.83], [5.3, 0.82, 41.83], [0.62, 3.43, 41.84], [6.57, 12.19, 41.84], [3.18, 3.42, 41.83], [4.0, 12.22, 41.83], [5.33, 1.88, 40.51], [1.86, 1.25, 40.51], [5.23, 4.39, 39.67], [1.97, 5.0, 39.67], [1.91, 0.81, 38.34], [5.27, 2.31, 38.35], [5.3, 11.69, 38.34], [1.89, 3.94, 38.35], [4.03, 0.3, 38.34], [3.16, 2.83, 38.34], [6.59, 0.31, 38.35], [0.6, 2.82, 38.35], [1.95, 5.0, 37.02], [5.24, 4.38, 37.02], [1.84, 1.26, 36.18], [5.35, 1.87, 36.18], [5.3, 3.94, 34.85], [1.89, 11.69, 34.85], [1.92, 2.32, 34.85], [5.27, 0.81, 34.85], [0.65, 3.43, 34.85], [6.54, 12.2, 34.85], [3.2, 3.44, 34.86], [3.98, 12.2, 34.86], [5.33, 1.88, 33.53], [1.86, 1.25, 33.53], [5.23, 4.39, 32.69], [1.97, 5.0, 32.69], [1.9, 0.81, 31.37], [5.29, 2.33, 31.37], [5.28, 11.68, 31.34], [1.91, 3.92, 31.39], [4.0, 0.3, 31.32], [3.17, 2.8, 31.34], [6.57, 0.28, 31.38], [0.63, 2.82, 31.4], [1.87, 5.03, 30.1], [5.31, 4.39, 30.03], [1.91, 1.2, 29.16], [5.34, 1.8, 29.24], [5.29, 3.94, 27.16], [1.89, 11.73, 27.98], [1.97, 2.36, 27.89], [5.32, 0.8, 27.92], [0.66, 3.44, 27.85], [6.59, 12.18, 27.78], [3.23, 3.5, 28.01], [4.0, 12.17, 27.71], [5.2, 1.77, 26.56], [2.09, 1.37, 26.52], [5.29, 10.52, 46.61], [1.9, 11.35, 46.61], [1.9, 7.02, 45.26], [5.29, 8.6, 45.27], [5.29, 5.43, 45.44], [1.91, 10.2, 45.43], [4.02, 6.6, 45.49], [3.17, 9.02, 45.49], [6.56, 6.6, 45.5], [0.63, 9.03, 45.48], [1.91, 11.23, 44.04], [5.29, 10.65, 44.04], [1.9, 7.48, 43.14], [5.29, 8.15, 43.14], [5.28, 10.21, 41.87], [1.9, 5.42, 41.86], [1.9, 8.57, 41.83], [5.3, 7.07, 41.83], [0.62, 9.69, 41.84], [6.57, 5.94, 41.84], [3.18, 9.67, 41.83], [4.0, 5.97, 41.83], [5.33, 8.13, 40.51], [1.86, 7.51, 40.51], [5.23, 10.64, 39.67], [1.97, 11.25, 39.67], [1.91, 7.06, 38.34], [5.27, 8.57, 38.35], [5.3, 5.44, 38.34], [1.89, 10.19, 38.35], [4.03, 6.56, 38.34], [3.16, 9.08, 38.34], [6.59, 6.57, 38.35], [0.6, 9.07, 38.35], [1.95, 11.25, 37.02], [5.24, 10.63, 37.02], [1.84, 7.51, 36.18], [5.35, 8.12, 36.18], [5.3, 10.19, 34.85], [1.89, 5.44, 34.85], [1.92, 8.57, 34.85], [5.27, 7.06, 34.85], [0.65, 9.68, 34.85], [6.54, 5.95, 34.85], [3.2, 9.69, 34.86], [3.98, 5.95, 34.86], [5.33, 8.13, 33.53], [1.86, 7.51, 33.53], [5.23, 10.64, 32.69], [1.97, 11.25, 32.69], [1.89, 7.06, 31.38], [5.29, 8.55, 31.33], [5.28, 5.43, 31.33], [1.91, 10.18, 31.38], [4.0, 6.58, 31.28], [3.18, 9.06, 31.33], [6.56, 6.57, 31.35], [0.62, 9.09, 31.39], [1.88, 11.26, 30.06], [5.3, 10.63, 30.0], [1.85, 7.47, 29.16], [5.36, 8.11, 29.12], [5.3, 10.2, 27.61], [1.9, 5.42, 28.04], [1.92, 8.62, 27.89], [5.34, 7.07, 27.79], [0.65, 9.76, 27.71], [6.6, 5.92, 27.64], [3.19, 9.74, 27.94], [3.98, 6.02, 27.56], [5.28, 8.14, 26.49], [1.99, 7.69, 26.52]], "relaxed_positions_A": [[0.32, 3.78, 7.15], [6.44, 10.45, 7.15], [3.22, 12.42, 7.46], [0.24, 0.03, 7.43], [1.69, 5.33, 7.51], [5.29, 4.87, 7.91], [5.0, 0.87, 8.36], [5.07, 7.02, 8.54], [5.12, 9.33, 8.49], [1.43, 10.27, 8.35], [1.76, 12.03, 8.29], [3.73, 2.65, 9.1], [6.49, 2.7, 8.97], [1.7, 5.99, 9.1], [5.06, 3.75, 9.27], [3.09, 7.0, 9.53], [0.32, 7.03, 9.5], [5.06, 10.13, 10.04], [5.1, 11.91, 10.01], [1.72, 0.13, 9.98], [1.73, 2.52, 10.25], [1.67, 8.89, 10.21], [1.68, 4.82, 10.45], [5.08, 4.58, 10.82], [3.64, 9.83, 11.04], [6.46, 9.8, 11.08], [0.02, 5.94, 11.62], [0.04, 12.14, 11.57], [3.38, 12.17, 11.58], [3.36, 5.93, 11.63], [3.1, 1.98, 12.18], [0.29, 1.98, 12.16], [1.69, 7.42, 12.27], [5.08, 7.03, 12.74], [5.08, 3.03, 12.88], [5.08, 9.31, 12.96], [5.08, 11.73, 13.15], [1.69, 12.33, 13.18], [1.69, 1.61, 13.18], [3.68, 4.85, 13.72], [6.48, 4.85, 13.72], [1.69, 8.16, 13.84], [5.08, 5.88, 14.1], [3.09, 9.19, 14.22], [0.29, 9.19, 14.22], [5.08, 12.43, 14.76], [5.08, 1.71, 14.76], [1.69, 2.31, 14.79], [1.69, 4.73, 14.98], [1.69, 11.01, 15.06], [1.69, 7.01, 15.2], [5.08, 6.64, 15.67], [3.68, 12.05, 15.78], [6.48, 12.05, 15.78], [0.0, 8.12, 16.35], [0.0, 1.86, 16.35], [3.38, 1.86, 16.35], [3.38, 8.12, 16.35], [3.09, 4.18, 16.92], [0.29, 4.18, 16.92], [1.69, 9.59, 17.02], [5.08, 9.23, 17.5], [5.08, 5.22, 17.64], [5.08, 11.51, 17.71], [5.08, 1.42, 17.91], [1.69, 2.02, 17.94], [1.69, 3.8, 17.94], [3.68, 7.05, 18.48], [6.48, 7.05, 18.48], [1.69, 10.36, 18.59], [5.08, 8.07, 18.86], [3.09, 11.38, 18.97], [0.29, 11.38, 18.97], [5.08, 2.12, 19.51], [5.08, 3.91, 19.51], [1.69, 4.5, 19.54], [1.69, 6.92, 19.74], [1.69, 0.7, 19.81], [1.69, 9.2, 19.96], [5.05, 8.91, 20.4], [3.69, 1.71, 20.52], [6.48, 1.71, 20.52], [6.72, 10.36, 21.14], [0.0, 4.05, 21.09], [3.39, 4.03, 21.12], [3.33, 10.3, 21.17], [3.13, 6.33, 21.56], [0.33, 6.36, 21.52], [1.64, 11.68, 21.94], [4.91, 11.33, 22.56], [5.16, 7.37, 22.19], [5.12, 1.17, 22.41], [5.1, 3.51, 22.67], [1.68, 4.24, 22.68], [1.7, 6.03, 22.6], [3.74, 8.94, 23.56], [6.49, 9.22, 23.21], [1.63, 0.01, 23.51], [5.07, 10.08, 23.82], [3.02, 1.17, 23.58], [0.25, 1.06, 23.71], [5.2, 4.37, 24.2], [5.3, 6.07, 23.9], [1.78, 6.87, 24.07], [1.55, 9.11, 24.48], [1.62, 2.9, 24.5], [2.02, 11.39, 24.85], [5.17, 10.74, 25.45], [3.83, 4.24, 25.36], [6.48, 3.91, 25.32], [3.71, 6.83, 25.16], [3.94, 0.18, 25.32], [5.29, 4.23, 46.54], [1.91, 5.06, 46.54], [1.91, 0.73, 45.19], [5.3, 2.31, 45.19], [5.3, 11.64, 45.36], [1.91, 3.91, 45.36], [4.03, 0.31, 45.42], [3.18, 2.73, 45.41], [6.56, 0.31, 45.42], [0.64, 2.74, 45.41], [1.92, 4.94, 43.97], [5.3, 4.36, 43.97], [1.91, 1.19, 43.07], [5.3, 1.86, 43.07], [5.29, 3.92, 41.79], [1.91, 11.63, 41.79], [1.9, 2.27, 41.75], [5.3, 0.78, 41.75], [0.63, 3.39, 41.77], [6.57, 12.15, 41.77], [3.19, 3.38, 41.75], [4.01, 12.18, 41.75], [5.34, 1.84, 40.44], [1.87, 1.22, 40.43], [5.23, 4.35, 39.6], [1.97, 4.96, 39.6], [1.92, 0.77, 38.27], [5.28, 2.28, 38.27], [5.31, 11.66, 38.27], [1.9, 3.9, 38.27], [4.04, 0.27, 38.26], [3.16, 2.79, 38.26], [6.6, 0.27, 38.28], [0.6, 2.78, 38.28], [1.96, 4.96, 36.95], [5.25, 4.34, 36.94], [1.85, 1.22, 36.11], [5.36, 1.83, 36.11], [5.3, 3.9, 34.78], [1.9, 11.65, 34.78], [1.92, 2.28, 34.78], [5.28, 0.77, 34.78], [0.66, 3.39, 34.77], [6.55, 12.16, 34.77], [3.21, 3.4, 34.79], [3.99, 12.16, 34.79], [5.34, 1.84, 33.45], [1.87, 1.22, 33.45], [5.23, 4.35, 32.62], [1.97, 4.96, 32.62], [1.91, 0.77, 31.3], [5.29, 2.31, 31.32], [5.29, 11.66, 31.28], [1.91, 3.88, 31.32], [4.01, 0.29, 31.29], [3.18, 2.76, 31.28], [6.58, 0.26, 31.33], [0.63, 2.78, 31.33], [1.89, 5.02, 30.04], [5.31, 4.38, 29.96], [1.91, 1.17, 29.12], [5.34, 1.77, 29.23], [5.3, 3.96, 27.14], [1.89, 11.71, 27.91], [1.98, 2.35, 27.87], [5.33, 0.79, 27.9], [0.67, 3.45, 27.81], [6.6, 12.17, 27.73], [3.24, 3.5, 27.98], [4.01, 12.16, 27.68], [5.2, 1.79, 26.56], [2.1, 1.38, 26.49], [5.29, 10.48, 46.54], [1.91, 11.31, 46.54], [1.91, 6.98, 45.19], [5.3, 8.56, 45.19], [5.3, 5.39, 45.36], [1.91, 10.16, 45.36], [4.03, 6.56, 45.42], [3.18, 8.98, 45.41], [6.56, 6.56, 45.42], [0.64, 8.99, 45.41], [1.92, 11.19, 43.97], [5.3, 10.61, 43.97], [1.91, 7.44, 43.07], [5.3, 8.12, 43.07], [5.29, 10.17, 41.79], [1.91, 5.38, 41.79], [1.9, 8.53, 41.75], [5.3, 7.03, 41.75], [0.63, 9.65, 41.77], [6.57, 5.9, 41.77], [3.19, 9.63, 41.75], [4.01, 5.93, 41.75], [5.34, 8.09, 40.44], [1.87, 7.47, 40.43], [5.23, 10.6, 39.6], [1.97, 11.21, 39.6], [1.92, 7.02, 38.27], [5.28, 8.53, 38.27], [5.31, 5.4, 38.27], [1.9, 10.15, 38.27], [4.04, 6.52, 38.26], [3.16, 9.04, 38.26], [6.6, 6.53, 38.28], [0.6, 9.03, 38.28], [1.96, 11.21, 36.95], [5.25, 10.59, 36.94], [1.85, 7.47, 36.11], [5.36, 8.08, 36.11], [5.3, 10.15, 34.78], [1.9, 5.4, 34.78], [1.92, 8.53, 34.78], [5.28, 7.02, 34.78], [0.66, 9.64, 34.77], [6.55, 5.91, 34.77], [3.21, 9.65, 34.79], [3.99, 5.91, 34.79], [5.34, 8.09, 33.45], [1.87, 7.47, 33.45], [5.23, 10.6, 32.62], [1.97, 11.21, 32.62], [1.91, 7.03, 31.3], [5.3, 8.52, 31.28], [5.29, 5.41, 31.27], [1.92, 10.15, 31.3], [4.01, 6.56, 31.24], [3.19, 9.02, 31.26], [6.58, 6.54, 31.3], [0.63, 9.05, 31.31], [1.89, 11.24, 29.99], [5.3, 10.62, 29.93], [1.88, 7.44, 29.11], [5.37, 8.09, 29.11], [5.31, 10.2, 27.59], [1.92, 5.4, 28.0], [1.93, 8.62, 27.87], [5.36, 7.06, 27.77], [0.66, 9.76, 27.71], [6.62, 5.91, 27.6], [3.21, 9.75, 27.9], [3.99, 6.01, 27.54], [5.3, 8.16, 26.49], [2.0, 7.71, 26.49]], "largest_force_eV_per_A": 0.058}, "notes_on_the_results": {"warnings": ["Ca₂GeO₄'s bare levels, and so the dipole, are those of its partly filled plane, and may be far from a real surface's. So may the line-up, where the crystals hardly bond."]}, "run_times": ["structure search with the learned potential PET-MAD and D3 (256 atoms): 844 s on 16 vCPUs (AMD EPYC).", "r²SCAN+rVV10 potentials and edges of a bulk crystal in our DFT code (28 atoms): 8 s on 16 vCPUs (AMD EPYC).", "HSE06 band edges of a bulk crystal in our DFT code (28 atoms): 22 s on 60 vCPUs (AMD EPYC).", "r²SCAN+rVV10 potentials and edges of a bulk crystal in our DFT code (12 atoms): 6 s on 16 vCPUs (AMD EPYC).", "HSE06 band edges of a bulk crystal in our DFT code (12 atoms): 53 s on 16 vCPUs (AMD EPYC).", "r²SCAN+rVV10 relaxation of a slab in our DFT code, 3 runs (144 to 256 atoms): 954 to 13,112 s each on 16 vCPUs (AMD EPYC).", "r²SCAN+rVV10 single point of a slab in our DFT code, 2 runs (144 to 256 atoms): 541 to 7,934 s each on 16 vCPUs (AMD EPYC, Intel Xeon).", "r²SCAN+rVV10 relaxation of a slab in our DFT code (112 atoms): 198 s on 16 vCPUs (AMD EPYC).", "r²SCAN+rVV10 single point of a slab in our DFT code (112 atoms): 57 s on 16 vCPUs (AMD EPYC)."]}